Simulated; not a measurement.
{"formula": "Ca3Sc2(SeO3)6", "space_group": "R-3c", "property": "Bader charges", "method": {"name": "r²SCAN, with Bader's analysis of the density", "program": "our DFT code", "known_error": "In our tests on over 100 crystals, our DFT code's and VASP's mean charges of an element differed by 0.01 e in the median, and by about 0.3 e at most, in perchlorates, where our DFT code's match a calculation with all the electrons."}, "notes": ["A Bader charge is not an oxidation state: in a salt it's usually smaller, and in an alloy it also counts how the atoms share the space.", "Our own script averages the atoms' charges, and gives any maximum of the density on a bond between two like atoms of a non-metal or metalloid to those atoms.", "The remaining notes are on the crystal's structure and ground state.", "The gap in r²SCAN is typically 20 to 30% too narrow, by our tests."], "structure": {"cell": {"a": 8.612, "c": 40.181}, "sites": [["Ca", "18e", 0.4117, 0, 0.25], ["Sc", "6a", 0, 0, 0.25], ["Sc", "6b", 0, 0, 0], ["Se", "36f", 0.0146, 0.3013, 0.8022], ["O", "36f", 0.0643, 0.232, 0.3925], ["O", "36f", 0.0688, 0.2184, 0.0316], ["O", "36f", 0.1018, 0.2264, 0.2184]], "relaxed_in": "r²SCAN", "starting_structure": "a guess, made by putting other elements into another crystal's structure, and relaxing or resizing it with learned potentials"}, "values": {"mean_charges_e": {"Ca": 1.68, "Sc": 2.15, "Se": 2.05, "O": -1.2}, "mean_basin_volumes_Å3": {"Ca": 12.3, "Sc": 8.3, "Se": 16.2, "O": 15.2}}, "ground_state": {"method": "r²SCAN", "program": "our DFT code", "energy_above_hull_meV_per_atom": 0, "magnetic_order": "none"}, "run_times": {"this_property": ["Our DFT code, r²SCAN single point with Bader charges (58 atoms, 49 k-points): 43 s on 16 vCPUs (Intel Xeon)."]}}